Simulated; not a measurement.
{"formula": "Ca6Si5N2", "space_group": "Pmmn", "property": "plasma frequency and Fermi velocity", "method": {"name": "r²SCAN", "program": "The DFT code and BoltzTraP2 26.3.1", "known_error": "In our tests on 28 metals, its plasma frequencies missed the measured ones by 13% in the median and were mostly too high, most of all in the magnets Fe and FeSn, at 1.7 and 2.6 times the measured."}, "notes": ["BoltzTraP2 interpolated the bands from 192 irreducible k-points. The sums over the Fermi surface are at 300 K, without spin–orbit coupling. The plasma frequency is Drude's, unscreened. All electrons are taken to have one mean free path λ, which isn't calculated. Correlations that make electrons heavier are left out."], "values": {"plasma_frequency_eV": 2.02, "rms_fermi_velocity_1e5_m_per_s": 5.26, "resistivity_times_mean_free_path_1e-16_ohm_m2": 64.9, "lowest_plasma_frequency_eV": 0.48, "highest_plasma_frequency_eV": 3.3, "resistivity_times_mean_free_path_along_best_axis_1e-16_ohm_m2": 24.6, "resistivity_times_mean_free_path_along_worst_axis_1e-16_ohm_m2": 949}, "structure": {"origin_choice": 2, "cell": {"a": 3.789, "b": 16.912, "c": 8.529}, "sites": [["Ca", "2a", 0.25, 0.25, 0.2459], ["Ca", "2b", 0.25, 0.75, 0.1546], ["Ca", "4e", 0.25, 0.0655, 0.8855], ["Ca", "4e", 0.25, 0.6105, 0.4611], ["Si", "2a", 0.25, 0.25, 0.5884], ["Si", "4e", 0.25, 0.0564, 0.2616], ["Si", "4e", 0.25, 0.619, 0.8553], ["N", "4e", 0.25, 0.1666, 0.7074]], "relaxed_in": "r²SCAN", "starting_structure": "a guess, made by putting other elements into a known structure and scaling its cell"}, "ground_state": {"method": "r²SCAN", "program": "dft", "energy_above_hull_meV_per_atom": 44, "magnetic_order": "none"}, "notes_on_the_results": {"notes": ["The plasma frequency is 3.30 eV along a, 1.03 along b and 0.48 along c, with a root mean square of 2.02. On their own k-mesh, these sums have 0.12 states per eV and atom at the Fermi level.", "The resistivity times λ is 24.6 × 10⁻¹⁶ Ω m² along a, 218 along b and 949 along c, with a harmonic mean of 64.9."]}, "run_times": {"this_property": ["r²SCAN single point with band energies, 5 runs (26 atoms, 96 k-points): from 11 s (bands at 38 k-points) to 2.0 min (bands at 320 k-points) on 16 vCPUs, summing to 3.9 min.", "BoltzTraP2, band interpolation and Boltzmann transport, 3 runs (26 atoms, 7 bands): from 2 s (38 irreducible k-points) to 2 s (192 irreducible k-points) on 4 vCPUs (AMD EPYC), summing to 6 s.", "Together these used 62 vCPU-minutes."]}}